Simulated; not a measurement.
{"material": "P6₃mc GaN(11-20) on Pmc2₁ InGaN₂(010) [wurtzite (10-10)]", "family": "junctions of semiconductors and insulators", "design": {"substrate": "InGaN2", "film": "GaN", "fit": 1}, "method": "One abrupt interface between two stoichiometric slabs in vacuum, at 0 K, with the film strained to the substrate. Indices are on the axes of each space group's standard setting. Each crystal was relaxed beforehand in r²SCAN+rVV10 in VASP. The learned potential PET-MAD ranked its faces and endings, and with D3 chose the arrangement, and but for magnetic metals and some other magnets set the film's thinning and inner displacements and each slab's far face, which DFT holds as they are. r²SCAN+rVV10 in our DFT code (PAW, 480 eV, dipole correction) relaxed up to 6 Å on each side of the interface, and the same atoms of each slab alone, for up to three pairs of endings. The values are those of the pair with the highest work of separation less the cost of its two cuts, which is the potential's less what the bare slabs gain in DFT. Band edges are those of the unstrained bulk crystals in HSE06, plus any spin–orbit shift from r²SCAN in VASP, lined up by the atoms' potentials in each slab's middle, and followed to the interface along any field there.", "check_against_measurements": {"summary": "The valence offsets were compared with published measurements on 103 pairs, whatever face was measured, and the conduction offsets on 40, many of them derived from measured gaps. They were 0.91 and 0.93 eV off (root mean square). Half of the valence offsets were within 0.38 eV, but 19 missed by over 1 eV, and the worst by 3.9 eV. Sorted afterwards, those with a face that is said to be made neutral by a partly filled plane, or with a warning of a field, did no better than predicting no change, and those with a gap of over 6 eV were about 1.2 eV off. The work and the dipole are unchecked. About a fifth of the library was added after this comparison: most of its magnets, ordered alloys and semimetals, every crystal of over 24 atoms, and those with Pr, Nd or a noble gas.", "properties": {"valence offset": {"bar": "missed, with a mean error in a change of 0.92 eV, against a bar of 0.35 and 1.76 for predicting no change", "least_change_taken_as_resolved": "0.95 eV"}, "conduction offset": {"bar": "missed, with a mean error in a change of 0.70 eV, against a bar of 0.35 and 1.42 for predicting no change", "least_change_taken_as_resolved": "0.95 eV"}}}, "warnings": ["Under this face, InGaN₂'s ordered cell has planes with unlike shares of In and Ga, where a random alloy's are alike. So its bare levels and the values belong to this ordering and ending, and needn't be the alloy's.", "InGaN₂ is a small ordered cell, which stands for a crystal whose mixed atoms are usually disordered. Its gap and band edges may differ from a random one's by a few tenths of an eV.", "Nothing tests how far the two crystals would react in time, or whether this interface could be grown. Other faces, endings or oxygen contents can give very different values."], "substrate": {"formula": "InGaN2", "space_group": "Pmc2_1", "lattice_lengths_A": [3.341, 5.848, 5.45], "face": "(010)", "cells_in_the_ending": 1, "outer_planes_before_relaxing": "GaN, InN at 1.0 Å", "on_the_relaxed_bare_face": "each element's outermost atom lies at a depth of 0.0 Å for N, 0.4 Å for Ga and 0.9 Å for In", "hse06_gap_eV": 1.59, "r2scan_rvv10_gap_without_spin_orbit_coupling_eV": 0.82, "spin_orbit_coupling_included": true, "bare_ionisation_energy_eV": 6.57, "bare_electron_affinity_eV": 4.97}, "film": {"formula": "GaN", "space_group": "P6_3mc", "lattice_lengths_A": [3.182, 3.182, 5.183], "face": "(11-20)", "cells_in_the_ending": 1, "outer_planes_before_relaxing": "Ga₂N₂, Ga₂N₂ at 1.6 Å", "on_the_relaxed_bare_face": "each element's outermost atom lies at a depth of 0.0 Å for N and 0.2 Å for Ga", "note": "The lattice lengths are the unstrained crystal's, and the bare levels the strained film's.", "hse06_gap_eV": 3.2, "r2scan_rvv10_gap_without_spin_orbit_coupling_eV": 2.32, "spin_orbit_coupling_included": true, "bare_ionisation_energy_eV": 6.55, "bare_electron_affinity_eV": 3.36}, "fit": "2 cells of GaN(11-20) on 3 of InGaN₂(010), with [1-100] along [001], in 54.6 Å² and 192 atoms; the film is strained by −1.1% and −3.3% in the plane and +1.6% along its normal", "values": {"valence_offset_eV": -0.26, "conduction_offset_eV": 1.35, "work_of_separation_J_per_m2": 1.98, "shortest_distance_across_A": 1.54, "interface_dipole_eV": -0.27, "alignment": "straddling (type I), with the lower conduction edge in InGaN₂ and the higher valence edge in InGaN₂"}, "standard_errors": {"work_of_separation_J_per_m2": 0.05, "valence_offset_eV": 0.06, "conduction_offset_eV": 0.06, "interface_dipole_eV": 0.31, "shortest_distance_across_A": 0.02}, "definitions": {"valence_offset_eV": "The film's valence edge less the substrate's.", "conduction_offset_eV": "The film's conduction edge less the substrate's.", "work_of_separation_J_per_m2": "The energy to part the interface into two relaxed slabs, with the film still strained.", "shortest_distance_across_A": "The shortest distance between an atom of the substrate and one of the film.", "interface_dipole_eV": "How far joining raises the film's levels against the substrate's, from where a common vacuum level puts them.", "standard_errors": "Rough allowances for tied endings, a field in a slab, charge in r²SCAN's bands or a semimetal's gap on the k-mesh. They aren't statistical, and leave out the method's own error."}, "search": ["the learned potential PET-MAD, with D3's dispersion, relaxed 32 placings of 2 pairs of endings, and has a work of separation of 1.92 J/m² for this one", "InGaN₂ ends, before relaxing and in one cell of its face, in GaN, InN at 1.0 Å", "GaN ends, before relaxing and in one cell of its face, in Ga₂N₂, Ga₂N₂ at 1.6 Å", "InGaN₂'s indices are on its ordered cell's axes, and its (010) is the (10-10) face of its parent wurtzite"], "other_endings": ["in the same DFT with InGaN₂ ending in InN, GaN at 1.0 Å, GaN at 2.8 Å, which ranks 0.04 J/m² behind: valence offset −0.38 eV, conduction offset +1.22 eV, dipole +0.35 eV and work of separation 1.88 J/m², with a bare ionisation energy of 5.83 eV for InGaN₂ and N–N nearest across (its joined cell's furthest atom, of Ga, moved 0.49 Å)", "another pair of endings ties with the first, in this ranking or in the potential's alone, so its values could have come first"], "bonding": "shortest distance across 1.54 Å (N–N, the film's atom first); contacts within 1.17 times their covalent radii and 0.7 Å of both atoms' shortest: N–N 1.8 per nm² at 1.54 Å, Ga–N 3.7 per nm² at 1.93 Å, N–Ga 3.7 per nm² at 1.99–2.03 Å, Ga–Ga 1.8 per nm² at 2.27 Å", "structure": {"cell_A": [[0.0, 5.45, 0.0], [-10.023, 0.0, 0.0], [0.0, 0.0, 56.0]], "symbols": "N Ga N In In N Ga N N Ga N In In N Ga N N Ga N In In N Ga N N Ga N In In N Ga N N Ga N In In N Ga N N Ga N In In N Ga N N Ga N In In N Ga N N Ga N In In N Ga N N Ga N In In N Ga N N Ga N In In N Ga N N Ga N In In N Ga N N Ga N In In N Ga N Ga Ga N N Ga Ga N N Ga Ga N N Ga Ga N N Ga Ga N N Ga Ga N N Ga Ga N N Ga Ga N N Ga Ga N N Ga Ga N N Ga Ga N N Ga Ga N N Ga Ga N N Ga Ga N N Ga Ga N N Ga Ga N N Ga Ga N N Ga Ga N N Ga Ga N N Ga Ga N N Ga Ga N N Ga Ga N N Ga Ga N N Ga Ga N N", "substrate_atoms": 96, "positions_from_the_learned_potential_A": [[-5.01, 3.51, 7.44], [-5.01, 5.28, 7.8], [-6.69, 0.59, 8.38], [-6.68, 2.74, 8.38], [-6.69, 5.42, 10.54], [-6.68, 3.26, 10.55], [-5.01, 2.73, 11.45], [-5.01, 0.78, 11.56], [-5.01, 3.5, 13.24], [-5.01, 5.44, 13.34], [-6.68, 0.55, 14.25], [-6.68, 2.72, 14.31], [-6.68, 5.45, 16.34], [-6.68, 3.28, 16.4], [-5.01, 2.72, 17.31], [-5.01, 0.77, 17.41], [-5.01, 3.5, 19.09], [-5.01, 5.44, 19.18], [-6.68, 0.55, 20.09], [-6.68, 2.72, 20.16], [-6.68, 5.45, 22.18], [-6.68, 3.28, 22.25], [-5.01, 2.72, 23.16], [-5.01, 0.77, 23.26], [-4.94, 3.51, 24.96], [-4.96, 0.01, 25.07], [-6.7, 0.54, 25.89], [-6.66, 2.69, 25.88], [-6.72, 5.39, 27.93], [-6.74, 3.24, 27.92], [-5.24, 2.78, 29.07], [-5.23, 0.87, 29.05], [-1.67, 3.51, 7.44], [-1.67, 5.28, 7.8], [-3.34, 0.59, 8.38], [-3.34, 2.74, 8.38], [-3.34, 5.42, 10.54], [-3.34, 3.26, 10.55], [-1.67, 2.73, 11.45], [-1.67, 0.78, 11.56], [-1.67, 3.5, 13.24], [-1.67, 5.44, 13.34], [-3.34, 0.55, 14.25], [-3.34, 2.72, 14.31], [-3.34, 5.45, 16.34], [-3.34, 3.28, 16.4], [-1.67, 2.72, 17.31], [-1.67, 0.77, 17.41], [-1.67, 3.5, 19.09], [-1.67, 5.44, 19.18], [-3.34, 0.55, 20.09], [-3.34, 2.72, 20.16], [-3.34, 5.45, 22.18], [-3.34, 3.28, 22.25], [-1.67, 2.72, 23.16], [-1.67, 0.77, 23.26], [-1.74, 3.5, 24.96], [-1.73, 0.0, 25.05], [-3.33, 0.56, 26.13], [-3.35, 2.75, 26.19], [-3.31, 0.1, 28.41], [-3.35, 3.33, 28.48], [-1.46, 2.71, 29.01], [-1.39, 0.81, 29.09], [-8.35, 3.51, 7.44], [-8.36, 5.28, 7.8], [-0.0, 0.59, 8.38], [-10.02, 2.74, 8.38], [-0.0, 5.42, 10.54], [-0.0, 3.26, 10.55], [-8.35, 2.73, 11.45], [-8.36, 0.78, 11.56], [-8.35, 3.5, 13.24], [-8.35, 5.44, 13.34], [0.0, 0.55, 14.25], [0.0, 2.72, 14.31], [0.0, 5.45, 16.34], [0.0, 3.28, 16.4], [-8.35, 2.72, 17.31], [-8.35, 0.77, 17.41], [-8.35, 3.5, 19.09], [-8.35, 5.44, 19.18], [0.0, 0.55, 20.09], [0.0, 2.72, 20.16], [0.0, 5.45, 22.18], [0.0, 3.28, 22.25], [-8.35, 2.72, 23.16], [-8.35, 0.77, 23.26], [-8.35, 3.5, 24.9], [-8.34, 5.42, 24.98], [-10.01, 0.54, 25.84], [-0.02, 2.69, 25.87], [-9.97, 5.39, 27.84], [-9.99, 3.24, 27.92], [-8.39, 2.62, 28.84], [-8.37, 0.66, 29.17], [-5.34, 2.64, 48.33], [-2.84, 1.17, 48.33], [-3.54, 2.86, 48.56], [-1.04, 0.94, 48.56], [-5.46, 0.07, 46.96], [-2.96, 3.73, 46.96], [-3.55, 0.1, 46.92], [-1.04, 3.7, 46.92], [-5.46, 2.81, 45.28], [-2.96, 1.0, 45.28], [-3.54, 2.83, 45.31], [-1.03, 0.97, 45.31], [-5.47, 0.09, 43.69], [-2.96, 3.71, 43.69], [-3.55, 0.1, 43.69], [-1.04, 3.7, 43.69], [-5.47, 2.82, 42.08], [-2.96, 0.99, 42.08], [-3.55, 2.82, 42.08], [-1.04, 0.98, 42.08], [-5.47, 0.09, 40.46], [-2.96, 3.71, 40.46], [-3.55, 0.1, 40.46], [-1.04, 3.7, 40.46], [-5.47, 2.82, 38.84], [-2.96, 0.99, 38.84], [-3.55, 2.82, 38.84], [-1.04, 0.98, 38.84], [-5.47, 0.09, 37.23], [-2.96, 3.71, 37.23], [-3.55, 0.1, 37.23], [-1.04, 3.7, 37.23], [-5.47, 2.81, 35.62], [-2.95, 0.98, 35.64], [-3.55, 2.8, 35.65], [-1.03, 0.97, 35.61], [-5.48, 0.09, 33.99], [-2.96, 3.7, 34.08], [-3.56, 0.07, 34.07], [-1.03, 3.69, 33.99], [-5.49, 2.8, 32.4], [-2.92, 0.95, 32.49], [-3.58, 2.73, 32.52], [-1.0, 0.96, 32.4], [-5.32, 0.1, 30.81], [-2.95, 3.75, 31.09], [-3.46, 0.03, 30.96], [-1.11, 3.61, 30.75], [-0.33, 2.64, 48.33], [-7.85, 1.17, 48.33], [-8.55, 2.86, 48.56], [-6.05, 0.94, 48.56], [-0.45, 0.07, 46.96], [-7.97, 3.73, 46.96], [-8.56, 0.1, 46.92], [-6.05, 3.7, 46.92], [-0.45, 2.81, 45.28], [-7.97, 1.0, 45.28], [-8.55, 2.83, 45.31], [-6.04, 0.97, 45.31], [-0.46, 0.09, 43.69], [-7.98, 3.71, 43.69], [-8.56, 0.1, 43.69], [-6.05, 3.7, 43.69], [-0.46, 2.82, 42.08], [-7.98, 0.99, 42.08], [-8.56, 2.82, 42.08], [-6.05, 0.98, 42.08], [-0.46, 0.09, 40.46], [-7.98, 3.71, 40.46], [-8.56, 0.1, 40.46], [-6.05, 3.7, 40.46], [-0.46, 2.82, 38.84], [-7.98, 0.99, 38.84], [-8.56, 2.82, 38.84], [-6.05, 0.98, 38.84], [-0.46, 0.09, 37.23], [-7.98, 3.71, 37.23], [-8.56, 0.1, 37.23], [-6.05, 3.7, 37.23], [-0.45, 2.81, 35.62], [-7.98, 1.0, 35.6], [-8.56, 2.83, 35.61], [-6.06, 0.98, 35.61], [-0.43, 0.08, 34.01], [-7.97, 3.74, 34.02], [-8.54, 0.13, 33.94], [-6.05, 3.7, 34.01], [-0.43, 2.8, 32.37], [-7.99, 1.04, 32.29], [-8.54, 2.89, 32.4], [-6.08, 0.97, 32.35], [-0.66, 0.07, 30.72], [-7.91, 3.77, 30.79], [-8.67, 0.18, 30.56], [-5.92, 3.7, 30.74]], "relaxed_positions_A": [[-5.01, 3.51, 7.44], [-5.01, 5.28, 7.8], [-6.69, 0.59, 8.38], [-6.68, 2.74, 8.38], [-6.69, 5.42, 10.54], [-6.68, 3.26, 10.55], [-5.01, 2.73, 11.45], [-5.01, 0.78, 11.56], [-5.01, 3.5, 13.24], [-5.01, 5.44, 13.34], [-6.68, 0.55, 14.25], [-6.68, 2.72, 14.31], [-6.68, 5.45, 16.34], [-6.68, 3.28, 16.4], [-5.01, 2.72, 17.31], [-5.01, 0.77, 17.41], [-5.01, 3.5, 19.09], [-5.01, 5.44, 19.18], [-6.68, 0.55, 20.09], [-6.68, 2.72, 20.16], [-6.68, 5.45, 22.18], [-6.68, 3.28, 22.25], [-5.01, 2.72, 23.16], [-5.01, 0.77, 23.26], [-4.94, 3.5, 24.94], [-4.97, 0.0, 25.07], [-6.7, 0.53, 25.89], [-6.66, 2.68, 25.89], [-6.73, 5.39, 27.95], [-6.72, 3.24, 27.91], [-5.25, 2.78, 29.08], [-5.21, 0.87, 29.06], [-1.67, 3.51, 7.44], [-1.67, 5.28, 7.8], [-3.34, 0.59, 8.38], [-3.34, 2.74, 8.38], [-3.34, 5.42, 10.54], [-3.34, 3.26, 10.55], [-1.67, 2.73, 11.45], [-1.67, 0.78, 11.56], [-1.67, 3.5, 13.24], [-1.67, 5.44, 13.34], [-3.34, 0.55, 14.25], [-3.34, 2.72, 14.31], [-3.34, 5.45, 16.34], [-3.34, 3.28, 16.4], [-1.67, 2.72, 17.31], [-1.67, 0.77, 17.41], [-1.67, 3.5, 19.09], [-1.67, 5.44, 19.18], [-3.34, 0.55, 20.09], [-3.34, 2.72, 20.16], [-3.34, 5.45, 22.18], [-3.34, 3.28, 22.25], [-1.67, 2.72, 23.16], [-1.67, 0.77, 23.26], [-1.75, 3.5, 24.95], [-1.73, -0.0, 25.06], [-3.33, 0.56, 26.12], [-3.35, 2.76, 26.19], [-3.31, 0.1, 28.42], [-3.35, 3.32, 28.44], [-1.46, 2.71, 29.02], [-1.4, 0.8, 29.1], [-8.35, 3.51, 7.44], [-8.36, 5.28, 7.8], [-0.0, 0.59, 8.38], [-10.02, 2.74, 8.38], [-0.0, 5.42, 10.54], [-0.0, 3.26, 10.55], [-8.35, 2.73, 11.45], [-8.36, 0.78, 11.56], [-8.35, 3.5, 13.24], [-8.35, 5.44, 13.34], [0.0, 0.55, 14.25], [0.0, 2.72, 14.31], [0.0, 5.45, 16.34], [0.0, 3.28, 16.4], [-8.35, 2.72, 17.31], [-8.35, 0.77, 17.41], [-8.35, 3.5, 19.09], [-8.35, 5.44, 19.18], [0.0, 0.55, 20.09], [0.0, 2.72, 20.16], [0.0, 5.45, 22.18], [0.0, 3.28, 22.25], [-8.35, 2.72, 23.16], [-8.35, 0.77, 23.26], [-8.35, 3.49, 24.89], [-8.34, 5.41, 24.98], [-10.01, 0.54, 25.83], [-0.02, 2.69, 25.87], [-9.95, 5.39, 27.85], [-10.01, 3.24, 27.9], [-8.4, 2.64, 28.87], [-8.37, 0.68, 29.17], [-5.33, 2.65, 48.35], [-2.82, 1.18, 48.35], [-3.53, 2.87, 48.59], [-1.03, 0.95, 48.59], [-5.45, 0.09, 46.98], [-2.95, 3.74, 46.98], [-3.54, 0.11, 46.94], [-1.03, 3.71, 46.94], [-5.45, 2.82, 45.31], [-2.94, 1.01, 45.31], [-3.53, 2.84, 45.34], [-1.02, 0.98, 45.34], [-5.46, 0.1, 43.72], [-2.95, 3.72, 43.72], [-3.53, 0.11, 43.72], [-1.03, 3.72, 43.72], [-5.46, 2.83, 42.1], [-2.95, 1.0, 42.1], [-3.53, 2.84, 42.1], [-1.03, 0.99, 42.1], [-5.46, 0.1, 40.49], [-2.95, 3.72, 40.49], [-3.53, 0.11, 40.49], [-1.03, 3.72, 40.49], [-5.46, 2.83, 38.87], [-2.95, 1.0, 38.87], [-3.53, 2.84, 38.87], [-1.03, 0.99, 38.87], [-5.46, 0.1, 37.26], [-2.95, 3.72, 37.26], [-3.53, 0.11, 37.26], [-1.03, 3.72, 37.26], [-5.46, 2.82, 35.64], [-2.94, 0.99, 35.67], [-3.54, 2.81, 35.68], [-1.02, 0.98, 35.63], [-5.48, 0.1, 34.01], [-2.95, 3.71, 34.1], [-3.55, 0.08, 34.1], [-1.03, 3.7, 34.01], [-5.49, 2.81, 32.41], [-2.91, 0.96, 32.51], [-3.58, 2.74, 32.55], [-0.99, 0.96, 32.41], [-5.32, 0.1, 30.82], [-2.95, 3.78, 31.15], [-3.46, 0.05, 30.99], [-1.12, 3.6, 30.76], [-0.32, 2.65, 48.35], [-7.84, 1.18, 48.35], [-8.54, 2.87, 48.59], [-6.04, 0.95, 48.59], [-0.44, 0.09, 46.98], [-7.96, 3.74, 46.98], [-8.55, 0.11, 46.94], [-6.04, 3.71, 46.94], [-0.44, 2.82, 45.31], [-7.96, 1.01, 45.31], [-8.54, 2.84, 45.34], [-6.03, 0.98, 45.34], [-0.45, 0.1, 43.72], [-7.96, 3.72, 43.72], [-8.55, 0.11, 43.72], [-6.04, 3.72, 43.72], [-0.45, 2.83, 42.1], [-7.96, 1.0, 42.1], [-8.55, 2.84, 42.1], [-6.04, 0.99, 42.1], [-0.45, 0.1, 40.49], [-7.96, 3.72, 40.49], [-8.55, 0.11, 40.49], [-6.04, 3.72, 40.49], [-0.45, 2.83, 38.87], [-7.96, 1.0, 38.87], [-8.55, 2.84, 38.87], [-6.04, 0.99, 38.87], [-0.45, 0.1, 37.26], [-7.96, 3.72, 37.26], [-8.55, 0.11, 37.26], [-6.04, 3.72, 37.26], [-0.44, 2.82, 35.64], [-7.97, 1.01, 35.62], [-8.55, 2.85, 35.65], [-6.05, 0.99, 35.64], [-0.42, 0.08, 34.02], [-7.96, 3.76, 34.05], [-8.53, 0.15, 33.96], [-6.04, 3.71, 34.03], [-0.42, 2.8, 32.38], [-8.0, 1.06, 32.29], [-8.53, 2.91, 32.44], [-6.08, 0.98, 32.37], [-0.64, 0.07, 30.73], [-7.94, 3.77, 30.79], [-8.67, 0.2, 30.6], [-5.91, 3.7, 30.75]], "largest_force_eV_per_A": 0.063}, "run_times": ["structure search with the learned potential PET-MAD and D3 (192 atoms): 322 s on 16 vCPUs (Intel Xeon).", "r²SCAN+rVV10 potentials and edges of a bulk crystal in our DFT code, 2 runs (4 to 8 atoms): 4 to 6 s each on 16 vCPUs (AMD EPYC, Intel Xeon).", "HSE06 band edges of a bulk crystal in our DFT code, 2 runs (4 to 8 atoms): 9 to 22 s each on 16 vCPUs (AMD EPYC, Intel Xeon).", "r²SCAN+rVV10 relaxation of a slab in our DFT code, 5 runs (96 to 192 atoms): 69 to 856 s each on 16 vCPUs (AMD EPYC).", "r²SCAN+rVV10 single point of a slab in our DFT code, 5 runs (96 to 192 atoms): 31 to 238 s each on 16 vCPUs (AMD EPYC)."]}